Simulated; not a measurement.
{"series": "The 180° wall on (21-30), an IDB* with a kink every 2½ cells, whose step moves those kinks, in AlN, with Hf in place of Al, with a charge of +1, at (0.333, 0.667, 0) of the non-polar parent's cell", "what_changes": "the cell's width", "about": "These values are gathered from the members' own records, and the series may have further members that aren't given here. A pair of members is compared in the methods that have both. The methods disagree on it if two put it in opposite orders, each by more than any stated margin, and it's otherwise too close to tell if one is within that margin. Signs are counted likewise. A percentage is null where the mean size is within the margin. Agreement between methods doesn't show that they're right.", "quantities": [{"quantity": "the defect's binding energy to the wall, in eV", "methods_and_checks": ["Plane-wave PAW DFT at 0 K in the DFT code. The structures are r²SCAN+rVV10's, and the other methods are single points on those, scaled to their own lattices. No measured binding energy was found. In cells of 1.5 to 2.25 times the area, those of 54 cases in wurtzites changed on average by 7% of their mean size (one more took another form), three in PbTiO₃ by 27% and nine in HfO₂ by 23%."], "members": [{"member": "one defect to 82 Å²", "r²SCAN+rVV10": 0.025, "r²SCAN": 0.02, "PBEsol": 0.046, "LDA": 0.047, "HSE06": 0.041}, {"member": "one defect to 123 Å²", "r²SCAN+rVV10": 0.039, "r²SCAN": 0.031, "PBEsol": 0.06, "LDA": 0.062, "HSE06": 0.055}], "agreement": {"margin": 0.02, "all methods": {"on_each_member's_sign": {"agree": 1, "disagree": 0, "too_close_to_tell": 1}, "on_each_pair's_order": {"agree": 0, "disagree": 0, "too_close_to_tell": 1}}, "r²SCAN against r²SCAN+rVV10": {"on_each_member's_sign": {"agree": 1, "disagree": 0, "too_close_to_tell": 1}, "on_each_pair's_order": {"agree": 0, "disagree": 0, "too_close_to_tell": 1}, "mean_difference": -0.0065, "mean_absolute_difference_as_percent_of_the_mean_size": 20.3, "mean_absolute_difference_in_changes_between_members_as_percent_of_their_mean_size": null}, "PBEsol against r²SCAN+rVV10": {"on_each_member's_sign": {"agree": 2, "disagree": 0}, "on_each_pair's_order": {"agree": 0, "disagree": 0, "too_close_to_tell": 1}, "mean_difference": 0.021, "mean_absolute_difference_as_percent_of_the_mean_size": 65.6, "mean_absolute_difference_in_changes_between_members_as_percent_of_their_mean_size": null}, "LDA against r²SCAN+rVV10": {"on_each_member's_sign": {"agree": 2, "disagree": 0}, "on_each_pair's_order": {"agree": 0, "disagree": 0, "too_close_to_tell": 1}, "mean_difference": 0.0225, "mean_absolute_difference_as_percent_of_the_mean_size": 70.3, "mean_absolute_difference_in_changes_between_members_as_percent_of_their_mean_size": null}, "HSE06 against r²SCAN+rVV10": {"on_each_member's_sign": {"agree": 2, "disagree": 0}, "on_each_pair's_order": {"agree": 0, "disagree": 0, "too_close_to_tell": 1}, "mean_difference": 0.016, "mean_absolute_difference_as_percent_of_the_mean_size": 50.0, "mean_absolute_difference_in_changes_between_members_as_percent_of_their_mean_size": null}}}, {"quantity": "the barrier of the step through the defect, as the mean of its two directions, less the clean wall's, in eV", "methods_and_checks": ["Plane-wave PAW DFT at 0 K in the DFT code. The structures are r²SCAN+rVV10's, and the other methods are single points on those, scaled to their own lattices. These barriers are for a periodic cell, and none has been checked against a measurement. In AlN eight defects' effects on one changed by 100% of their mean size, on average, in a cell of twice the area."], "members": [{"member": "one defect to 82 Å²", "r²SCAN+rVV10": -0.27, "r²SCAN": -0.264, "PBEsol": -0.249, "LDA": -0.261, "HSE06": -0.273}, {"member": "one defect to 123 Å²", "r²SCAN+rVV10": -0.455, "r²SCAN": -0.452, "PBEsol": -0.414, "LDA": -0.432, "HSE06": -0.462}], "agreement": {"margin": 0.02, "all methods": {"on_each_member's_sign": {"agree": 2, "disagree": 0}, "on_each_pair's_order": {"agree": 1, "disagree": 0}}, "r²SCAN against r²SCAN+rVV10": {"on_each_member's_sign": {"agree": 2, "disagree": 0}, "on_each_pair's_order": {"agree": 1, "disagree": 0}, "mean_difference": 0.0045, "mean_absolute_difference_as_percent_of_the_mean_size": 1.2, "mean_absolute_difference_in_changes_between_members_as_percent_of_their_mean_size": 1.6}, "PBEsol against r²SCAN+rVV10": {"on_each_member's_sign": {"agree": 2, "disagree": 0}, "on_each_pair's_order": {"agree": 1, "disagree": 0}, "mean_difference": 0.031, "mean_absolute_difference_as_percent_of_the_mean_size": 8.6, "mean_absolute_difference_in_changes_between_members_as_percent_of_their_mean_size": 10.8}, "LDA against r²SCAN+rVV10": {"on_each_member's_sign": {"agree": 2, "disagree": 0}, "on_each_pair's_order": {"agree": 1, "disagree": 0}, "mean_difference": 0.016, "mean_absolute_difference_as_percent_of_the_mean_size": 4.4, "mean_absolute_difference_in_changes_between_members_as_percent_of_their_mean_size": 7.6}, "HSE06 against r²SCAN+rVV10": {"on_each_member's_sign": {"agree": 2, "disagree": 0}, "on_each_pair's_order": {"agree": 1, "disagree": 0}, "mean_difference": -0.005, "mean_absolute_difference_as_percent_of_the_mean_size": 1.4, "mean_absolute_difference_in_changes_between_members_as_percent_of_their_mean_size": 2.2}}}, {"quantity": "the highest climb to pass the defect, in the harder direction, less the clean wall's barrier, in eV", "methods_and_checks": ["Plane-wave PAW DFT at 0 K in the DFT code. The structures are r²SCAN+rVV10's, and the other methods are single points on those, scaled to their own lattices. These barriers are for a periodic cell, and none has been checked against a measurement. In AlN eight defects' effects on one changed by 100% of their mean size, on average, in a cell of twice the area."], "members": [{"member": "one defect to 82 Å²", "r²SCAN+rVV10": 0.062, "r²SCAN": 0.055, "PBEsol": 0.079, "LDA": 0.082, "HSE06": 0.074}, {"member": "one defect to 123 Å²", "r²SCAN+rVV10": 0.04, "r²SCAN": 0.032, "PBEsol": 0.06, "LDA": 0.062, "HSE06": 0.055}], "agreement": {"margin": 0.02, "all methods": {"on_each_member's_sign": {"agree": 2, "disagree": 0}, "on_each_pair's_order": {"agree": 0, "disagree": 0, "too_close_to_tell": 1}}, "r²SCAN against r²SCAN+rVV10": {"on_each_member's_sign": {"agree": 2, "disagree": 0}, "on_each_pair's_order": {"agree": 1, "disagree": 0}, "mean_difference": -0.0075, "mean_absolute_difference_as_percent_of_the_mean_size": 14.7, "mean_absolute_difference_in_changes_between_members_as_percent_of_their_mean_size": 4.5}, "PBEsol against r²SCAN+rVV10": {"on_each_member's_sign": {"agree": 2, "disagree": 0}, "on_each_pair's_order": {"agree": 0, "disagree": 0, "too_close_to_tell": 1}, "mean_difference": 0.0185, "mean_absolute_difference_as_percent_of_the_mean_size": 36.3, "mean_absolute_difference_in_changes_between_members_as_percent_of_their_mean_size": 13.6}, "LDA against r²SCAN+rVV10": {"on_each_member's_sign": {"agree": 2, "disagree": 0}, "on_each_pair's_order": {"agree": 0, "disagree": 0, "too_close_to_tell": 1}, "mean_difference": 0.021, "mean_absolute_difference_as_percent_of_the_mean_size": 41.2, "mean_absolute_difference_in_changes_between_members_as_percent_of_their_mean_size": 9.1}, "HSE06 against r²SCAN+rVV10": {"on_each_member's_sign": {"agree": 2, "disagree": 0}, "on_each_pair's_order": {"agree": 0, "disagree": 0, "too_close_to_tell": 1}, "mean_difference": 0.0135, "mean_absolute_difference_as_percent_of_the_mean_size": 26.5, "mean_absolute_difference_in_changes_between_members_as_percent_of_their_mean_size": 13.6}}}]}